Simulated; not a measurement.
{"material": "Cm ScAl₃N₄(010) [wurtzite (11-20)] on P6₃mc ZnO(11-20)", "family": "junctions of semiconductors and insulators", "design": {"substrate": "ZnO", "film": "ScAl3N4", "fit": 1}, "method": "One abrupt interface between two stoichiometric slabs in vacuum, at 0 K, with the film strained to the substrate. Indices are on the axes of each space group's standard setting. Each crystal was relaxed beforehand in r²SCAN+rVV10 in VASP. The learned potential PET-MAD ranked its faces and endings, and with D3 chose the arrangement, and but for magnetic metals and some other magnets set the film's thinning and inner displacements and each slab's far face, which DFT holds as they are. r²SCAN+rVV10 in our DFT code (PAW, 480 eV, dipole correction) relaxed up to 6 Å on each side of the interface, and the same atoms of each slab alone, for up to three pairs of endings. The values are those of the pair with the highest work of separation less the cost of its two cuts, which is the potential's less what the bare slabs gain in DFT. Band edges are those of the unstrained bulk crystals in HSE06, plus any spin–orbit shift from r²SCAN in VASP, lined up by the atoms' potentials in each slab's middle, and followed to the interface along any field there.", "check_against_measurements": {"summary": "The valence offsets were compared with published measurements on 103 pairs, whatever face was measured, and the conduction offsets on 40, many of them derived from measured gaps. They were 0.91 and 0.93 eV off (root mean square). Half of the valence offsets were within 0.38 eV, but 19 missed by over 1 eV, and the worst by 3.9 eV. Sorted afterwards, those with a face that is said to be made neutral by a partly filled plane, or with a warning of a field, did no better than predicting no change, and those with a gap of over 6 eV were about 1.2 eV off. The work and the dipole are unchecked. About a fifth of the library was added after this comparison: most of its magnets, ordered alloys and semimetals, every crystal of over 24 atoms, and those with Pr, Nd or a noble gas.", "properties": {"valence offset": {"bar": "missed, with a mean error in a change of 0.92 eV, against a bar of 0.35 and 1.76 for predicting no change", "least_change_taken_as_resolved": "0.95 eV"}, "conduction offset": {"bar": "missed, with a mean error in a change of 0.70 eV, against a bar of 0.35 and 1.42 for predicting no change", "least_change_taken_as_resolved": "0.95 eV"}}}, "known_limit": "Our DFT code often warns that a k-mesh, which is shifted off Γ, lacks the crystal's symmetry. For 107 bulk crystals with that warning, the HSE06 gaps were within 0.1 eV of VASP's. Its effect on the slabs is untested.", "warnings": ["ScAl₃N₄ is a small ordered cell, which stands for a crystal whose mixed atoms are usually disordered. Its gap and band edges may differ from a random one's by a few tenths of an eV.", "Nothing tests how far the two crystals would react in time, or whether this interface could be grown. Other faces, endings or oxygen contents can give very different values."], "substrate": {"formula": "ZnO", "space_group": "P6_3mc", "lattice_lengths_A": [3.232, 3.232, 5.202], "face": "(11-20)", "cells_in_the_ending": 1, "outer_planes_before_relaxing": "Zn₂O₂, Zn₂O₂ at 1.6 Å", "on_the_relaxed_bare_face": "each element's outermost atom lies at a depth of 0.0 Å for O and 0.2 Å for Zn", "hse06_gap_eV": 2.52, "r2scan_rvv10_gap_without_spin_orbit_coupling_eV": 1.19, "spin_orbit_coupling_included": true, "bare_ionisation_energy_eV": 7.15, "bare_electron_affinity_eV": 4.63}, "film": {"formula": "ScAl3N4", "space_group": "Cm", "lattice_lengths_A": [11.554, 3.202, 5.592], "face": "(010)", "cells_in_the_ending": 1, "outer_planes_before_relaxing": "ScAl₃N₄, ScAl₃N₄ at 1.6 Å", "on_the_relaxed_bare_face": "each element's outermost atom lies at a depth of 0.0 Å for Sc, 0.1 Å for N and 0.5 Å for Al", "note": "The lattice lengths are the unstrained crystal's, and the bare levels the strained film's.", "hse06_gap_eV": 5.04, "r2scan_rvv10_gap_without_spin_orbit_coupling_eV": 4.23, "spin_orbit_coupling_included": false, "bare_ionisation_energy_eV": 6.04, "bare_electron_affinity_eV": 1.0}, "fit": "1 cell of ScAl₃N₄(010) on 2 of ZnO(11-20), with [001] along [1-100], in 58.2 Å² and 208 atoms; the film is strained by +2.9% and +0.1% in the plane and −0.9% along its normal", "values": {"valence_offset_eV": 0.28, "conduction_offset_eV": 2.8, "work_of_separation_J_per_m2": 3.71, "shortest_distance_across_A": 1.84, "interface_dipole_eV": -0.83, "alignment": "staggered (type II), with the lower conduction edge in ZnO and the higher valence edge in ScAl₃N₄"}, "standard_errors": {}, "definitions": {"valence_offset_eV": "The film's valence edge less the substrate's.", "conduction_offset_eV": "The film's conduction edge less the substrate's.", "work_of_separation_J_per_m2": "The energy to part the interface into two relaxed slabs, with the film still strained.", "shortest_distance_across_A": "The shortest distance between an atom of the substrate and one of the film.", "interface_dipole_eV": "How far joining raises the film's levels against the substrate's, from where a common vacuum level puts them."}, "search": ["the learned potential PET-MAD, with D3's dispersion, relaxed 32 placings, and has a work of separation of 3.83 J/m² for this one", "ZnO ends, before relaxing and in one cell of its face, in Zn₂O₂, Zn₂O₂ at 1.6 Å", "ScAl₃N₄ ends, before relaxing and in one cell of its face, in ScAl₃N₄, ScAl₃N₄ at 1.6 Å", "ScAl₃N₄'s indices are on its ordered cell's axes, and its (010) is the (11-20) face of its parent wurtzite"], "other_endings": [], "bonding": "shortest distance across 1.84 Å (Al–O, the film's atom first); contacts within 1.17 times their covalent radii and 0.7 Å of both atoms' shortest: Al–O 5.2 per nm² at 1.84 Å, N–Zn 6.9 per nm² at 1.93–1.98 Å, Sc–O 1.7 per nm² at 2.02 Å", "structure": {"cell_A": [[0.0, 5.598, 0.0], [-10.404, 0.0, 0.0], [0.0, 0.0, 53.76]], "symbols": "Zn Zn O O Zn Zn O O Zn Zn O O Zn Zn O O Zn Zn O O Zn Zn O O Zn Zn O O Zn Zn O O Zn Zn O O Zn Zn O O Zn Zn O O Zn Zn O O Zn Zn O O Zn Zn O O Zn Zn O O Zn Zn O O Zn Zn O O Zn Zn O O Zn Zn O O Zn Zn O O Zn Zn O O Zn Zn O O Zn Zn O O Zn Zn O O Zn Zn O O Zn Zn O O Zn Zn O O Zn Zn O O Sc Al Al Al N N N N Sc Al Al Al N N N N Sc Al Al Al N N N N Sc Al Al Al N N N N Sc Al Al Al N N N N Sc Al Al Al N N N N Sc Al Al Al N N N N Sc Al Al Al N N N N Sc Al Al Al N N N N Sc Al Al Al N N N N Sc Al Al Al N N N N Sc Al Al Al N N N N", "substrate_atoms": 112, "positions_from_the_learned_potential_A": [[-5.34, 0.71, 7.04], [-2.74, 4.9, 7.04], [-1.96, 0.98, 6.8], [-4.56, 4.63, 6.8], [-5.2, 3.69, 8.37], [-2.6, 1.91, 8.37], [-1.97, 3.76, 8.42], [-4.57, 1.84, 8.42], [-5.21, 0.92, 10.05], [-2.61, 4.68, 10.05], [-1.98, 0.95, 10.01], [-4.58, 4.65, 10.02], [-5.2, 3.73, 11.64], [-2.6, 1.87, 11.64], [-1.97, 3.73, 11.64], [-4.57, 1.87, 11.64], [-5.2, 0.93, 13.25], [-2.6, 4.66, 13.25], [-1.97, 0.93, 13.25], [-4.57, 4.66, 13.25], [-5.2, 3.73, 14.87], [-2.6, 1.87, 14.87], [-1.97, 3.73, 14.87], [-4.57, 1.87, 14.87], [-5.2, 0.93, 16.48], [-2.6, 4.66, 16.48], [-1.97, 0.93, 16.48], [-4.57, 4.66, 16.48], [-5.2, 3.73, 18.1], [-2.6, 1.87, 18.1], [-1.97, 3.73, 18.1], [-4.57, 1.87, 18.1], [-5.2, 0.93, 19.72], [-2.6, 4.66, 19.72], [-1.97, 0.93, 19.72], [-4.57, 4.66, 19.72], [-5.2, 3.73, 21.33], [-2.6, 1.87, 21.33], [-1.97, 3.73, 21.33], [-4.57, 1.87, 21.33], [-5.2, 0.93, 22.95], [-2.6, 4.67, 22.94], [-1.97, 0.93, 22.94], [-4.57, 4.67, 22.95], [-5.2, 3.73, 24.56], [-2.61, 1.88, 24.53], [-1.98, 3.74, 24.57], [-4.59, 1.86, 24.58], [-5.2, 0.91, 26.19], [-2.58, 4.69, 26.17], [-1.97, 0.96, 26.13], [-4.55, 4.65, 26.17], [-5.08, 3.77, 27.85], [-2.55, 1.83, 27.79], [-2.04, 3.78, 27.87], [-4.59, 1.8, 27.89], [-0.14, 0.71, 7.04], [-7.94, 4.9, 7.04], [-7.16, 0.98, 6.8], [-9.76, 4.63, 6.8], [-0.0, 3.69, 8.37], [-7.8, 1.91, 8.37], [-7.17, 3.76, 8.42], [-9.77, 1.84, 8.42], [-0.01, 0.92, 10.05], [-7.81, 4.68, 10.05], [-7.19, 0.95, 10.01], [-9.79, 4.65, 10.02], [-10.4, 3.73, 11.64], [-7.8, 1.87, 11.64], [-7.18, 3.73, 11.64], [-9.78, 1.87, 11.64], [-10.4, 0.93, 13.25], [-7.8, 4.66, 13.25], [-7.18, 0.93, 13.25], [-9.78, 4.66, 13.25], [-10.4, 3.73, 14.87], [-7.8, 1.87, 14.87], [-7.18, 3.73, 14.87], [-9.78, 1.87, 14.87], [-10.4, 0.93, 16.48], [-7.8, 4.66, 16.48], [-7.18, 0.93, 16.48], [-9.78, 4.66, 16.48], [-10.4, 3.73, 18.1], [-7.8, 1.87, 18.1], [-7.18, 3.73, 18.1], [-9.78, 1.87, 18.1], [-10.4, 0.93, 19.72], [-7.8, 4.66, 19.72], [-7.18, 0.93, 19.72], [-9.78, 4.66, 19.72], [-10.4, 3.73, 21.33], [-7.8, 1.87, 21.33], [-7.18, 3.73, 21.33], [-9.78, 1.87, 21.33], [-10.4, 0.94, 22.95], [-7.81, 4.68, 22.91], [-7.17, 0.93, 22.94], [-9.79, 4.66, 22.96], [-0.01, 3.72, 24.56], [-7.8, 1.86, 24.54], [-7.17, 3.72, 24.49], [-9.78, 1.85, 24.58], [-10.4, 0.92, 26.19], [-7.83, 4.66, 26.06], [-7.18, 0.91, 26.14], [-9.8, 4.63, 26.19], [-10.38, 3.77, 27.88], [-7.72, 1.82, 27.8], [-7.09, 3.67, 27.58], [-9.78, 1.82, 27.87], [-2.44, 1.85, 46.96], [-0.05, 3.58, 46.39], [-7.79, 2.13, 46.51], [-5.17, 3.52, 46.46], [-1.82, 3.73, 46.68], [-9.6, 1.99, 46.58], [-6.92, 3.66, 46.86], [-4.37, 1.92, 46.58], [-7.66, 4.74, 45.31], [-5.09, 0.98, 45.16], [-2.49, 4.69, 45.22], [-10.3, 0.94, 45.16], [-7.02, 1.1, 45.17], [-4.49, 4.72, 45.16], [-1.78, 0.84, 45.3], [-9.76, 4.72, 45.12], [-2.49, 1.89, 43.65], [-10.37, 3.79, 43.53], [-7.7, 1.96, 43.57], [-5.1, 3.76, 43.54], [-1.89, 3.88, 43.58], [-9.7, 1.94, 43.57], [-7.0, 3.7, 43.64], [-4.59, 1.9, 43.55], [-7.71, 4.71, 42.01], [-5.18, 1.01, 42.0], [-2.51, 4.76, 42.01], [-10.3, 0.98, 42.0], [-7.11, 1.09, 42.01], [-4.5, 4.75, 42.0], [-1.78, 0.88, 42.01], [-9.81, 4.71, 42.0], [-2.51, 1.91, 40.42], [-10.38, 3.81, 40.42], [-7.71, 1.96, 40.42], [-5.1, 3.78, 40.42], [-1.91, 3.89, 40.42], [-9.71, 1.95, 40.42], [-6.98, 3.68, 40.42], [-4.61, 1.92, 40.42], [-7.71, 4.71, 38.83], [-5.18, 1.01, 38.83], [-2.51, 4.76, 38.83], [-10.3, 0.98, 38.83], [-7.11, 1.09, 38.83], [-4.5, 4.75, 38.83], [-1.78, 0.88, 38.83], [-9.81, 4.71, 38.83], [-2.51, 1.91, 37.24], [-10.38, 3.81, 37.24], [-7.71, 1.96, 37.24], [-5.1, 3.78, 37.24], [-1.91, 3.89, 37.24], [-9.71, 1.95, 37.24], [-6.98, 3.68, 37.24], [-4.61, 1.92, 37.24], [-7.71, 4.71, 35.66], [-5.18, 1.01, 35.66], [-2.51, 4.76, 35.66], [-10.3, 0.98, 35.66], [-7.11, 1.09, 35.66], [-4.5, 4.75, 35.66], [-1.78, 0.88, 35.66], [-9.81, 4.71, 35.66], [-2.5, 1.91, 34.06], [-10.38, 3.8, 34.08], [-7.71, 1.95, 34.07], [-5.1, 3.78, 34.08], [-1.9, 3.89, 34.08], [-9.7, 1.95, 34.08], [-6.99, 3.68, 34.06], [-4.6, 1.92, 34.09], [-7.7, 4.71, 32.46], [-5.17, 1.01, 32.51], [-2.5, 4.74, 32.49], [-10.3, 0.97, 32.5], [-7.09, 1.08, 32.51], [-4.5, 4.74, 32.52], [-1.79, 0.88, 32.46], [-9.8, 4.71, 32.53], [-2.49, 1.9, 30.85], [-10.36, 3.8, 30.95], [-7.7, 1.92, 30.92], [-5.1, 3.77, 30.94], [-1.88, 3.87, 30.92], [-9.7, 1.94, 30.92], [-6.99, 3.66, 30.85], [-4.58, 1.92, 30.95], [-7.7, 4.66, 29.23], [-5.16, 0.96, 29.42], [-2.53, 4.73, 29.37], [-10.33, 0.93, 29.39], [-7.03, 0.99, 29.42], [-4.45, 4.77, 29.44], [-1.79, 0.84, 29.25], [-9.75, 4.74, 29.45]], "relaxed_positions_A": [[-5.34, 0.71, 7.04], [-2.74, 4.9, 7.04], [-1.96, 0.98, 6.8], [-4.56, 4.63, 6.8], [-5.2, 3.69, 8.37], [-2.6, 1.91, 8.37], [-1.97, 3.76, 8.42], [-4.57, 1.84, 8.42], [-5.21, 0.92, 10.05], [-2.61, 4.68, 10.05], [-1.98, 0.95, 10.01], [-4.58, 4.65, 10.02], [-5.2, 3.73, 11.64], [-2.6, 1.87, 11.64], [-1.97, 3.73, 11.64], [-4.57, 1.87, 11.64], [-5.2, 0.93, 13.25], [-2.6, 4.66, 13.25], [-1.97, 0.93, 13.25], [-4.57, 4.66, 13.25], [-5.2, 3.73, 14.87], [-2.6, 1.87, 14.87], [-1.97, 3.73, 14.87], [-4.57, 1.87, 14.87], [-5.2, 0.93, 16.48], [-2.6, 4.66, 16.48], [-1.97, 0.93, 16.48], [-4.57, 4.66, 16.48], [-5.2, 3.73, 18.1], [-2.6, 1.87, 18.1], [-1.97, 3.73, 18.1], [-4.57, 1.87, 18.1], [-5.2, 0.93, 19.72], [-2.6, 4.66, 19.72], [-1.97, 0.93, 19.72], [-4.57, 4.66, 19.72], [-5.2, 3.73, 21.33], [-2.6, 1.87, 21.33], [-1.97, 3.73, 21.33], [-4.57, 1.87, 21.33], [-5.2, 0.93, 22.95], [-2.6, 4.67, 22.95], [-1.97, 0.94, 22.94], [-4.57, 4.66, 22.94], [-5.2, 3.73, 24.56], [-2.62, 1.88, 24.53], [-1.98, 3.74, 24.56], [-4.59, 1.86, 24.58], [-5.2, 0.91, 26.2], [-2.58, 4.69, 26.17], [-1.97, 0.96, 26.12], [-4.55, 4.65, 26.16], [-5.07, 3.77, 27.85], [-2.55, 1.83, 27.78], [-2.04, 3.78, 27.87], [-4.59, 1.8, 27.89], [-0.14, 0.71, 7.04], [-7.94, 4.9, 7.04], [-7.16, 0.98, 6.8], [-9.76, 4.63, 6.8], [-0.0, 3.69, 8.37], [-7.8, 1.91, 8.37], [-7.17, 3.76, 8.42], [-9.77, 1.84, 8.42], [-0.01, 0.92, 10.05], [-7.81, 4.68, 10.05], [-7.19, 0.95, 10.01], [-9.79, 4.65, 10.02], [-10.4, 3.73, 11.64], [-7.8, 1.87, 11.64], [-7.18, 3.73, 11.64], [-9.78, 1.87, 11.64], [-10.4, 0.93, 13.25], [-7.8, 4.66, 13.25], [-7.18, 0.93, 13.25], [-9.78, 4.66, 13.25], [-10.4, 3.73, 14.87], [-7.8, 1.87, 14.87], [-7.18, 3.73, 14.87], [-9.78, 1.87, 14.87], [-10.4, 0.93, 16.48], [-7.8, 4.66, 16.48], [-7.18, 0.93, 16.48], [-9.78, 4.66, 16.48], [-10.4, 3.73, 18.1], [-7.8, 1.87, 18.1], [-7.18, 3.73, 18.1], [-9.78, 1.87, 18.1], [-10.4, 0.93, 19.72], [-7.8, 4.66, 19.72], [-7.18, 0.93, 19.72], [-9.78, 4.66, 19.72], [-10.4, 3.73, 21.33], [-7.8, 1.87, 21.33], [-7.18, 3.73, 21.33], [-9.78, 1.87, 21.33], [-10.4, 0.94, 22.96], [-7.82, 4.68, 22.91], [-7.17, 0.93, 22.93], [-9.79, 4.66, 22.95], [-0.01, 3.71, 24.56], [-7.8, 1.86, 24.54], [-7.17, 3.71, 24.48], [-9.78, 1.85, 24.58], [-10.4, 0.92, 26.21], [-7.83, 4.65, 26.06], [-7.18, 0.9, 26.13], [-9.8, 4.63, 26.19], [-10.38, 3.77, 27.89], [-7.72, 1.81, 27.8], [-7.08, 3.66, 27.57], [-9.77, 1.82, 27.87], [-2.44, 1.85, 46.98], [-0.05, 3.58, 46.41], [-7.79, 2.14, 46.52], [-5.17, 3.53, 46.47], [-1.82, 3.74, 46.69], [-9.6, 1.99, 46.6], [-6.92, 3.66, 46.87], [-4.37, 1.92, 46.6], [-7.66, 4.74, 45.32], [-5.1, 0.98, 45.18], [-2.49, 4.69, 45.23], [-10.3, 0.95, 45.18], [-7.03, 1.11, 45.19], [-4.49, 4.72, 45.17], [-1.78, 0.84, 45.31], [-9.76, 4.72, 45.13], [-2.49, 1.89, 43.67], [-10.37, 3.8, 43.55], [-7.7, 1.96, 43.59], [-5.1, 3.76, 43.56], [-1.89, 3.88, 43.6], [-9.7, 1.94, 43.58], [-7.0, 3.7, 43.66], [-4.59, 1.91, 43.57], [-7.71, 4.72, 42.02], [-5.18, 1.01, 42.02], [-2.51, 4.76, 42.02], [-10.3, 0.98, 42.02], [-7.11, 1.1, 42.02], [-4.5, 4.75, 42.02], [-1.78, 0.89, 42.02], [-9.81, 4.72, 42.02], [-2.51, 1.92, 40.43], [-10.38, 3.81, 40.43], [-7.71, 1.96, 40.43], [-5.1, 3.78, 40.43], [-1.91, 3.89, 40.43], [-9.71, 1.95, 40.43], [-6.98, 3.69, 40.43], [-4.61, 1.92, 40.43], [-7.71, 4.72, 38.85], [-5.18, 1.01, 38.85], [-2.51, 4.76, 38.85], [-10.3, 0.98, 38.85], [-7.11, 1.1, 38.85], [-4.5, 4.75, 38.85], [-1.78, 0.89, 38.85], [-9.81, 4.72, 38.85], [-2.51, 1.92, 37.26], [-10.38, 3.81, 37.26], [-7.71, 1.96, 37.26], [-5.1, 3.78, 37.26], [-1.91, 3.89, 37.26], [-9.71, 1.95, 37.26], [-6.98, 3.69, 37.26], [-4.61, 1.92, 37.26], [-7.71, 4.72, 35.67], [-5.18, 1.01, 35.67], [-2.51, 4.76, 35.67], [-10.3, 0.98, 35.67], [-7.11, 1.1, 35.67], [-4.5, 4.75, 35.67], [-1.78, 0.89, 35.67], [-9.81, 4.72, 35.67], [-2.5, 1.91, 34.07], [-10.38, 3.81, 34.1], [-7.72, 1.95, 34.09], [-5.1, 3.78, 34.1], [-1.9, 3.89, 34.09], [-9.71, 1.95, 34.09], [-7.0, 3.69, 34.07], [-4.59, 1.92, 34.1], [-7.69, 4.71, 32.46], [-5.17, 1.01, 32.52], [-2.51, 4.74, 32.5], [-10.3, 0.97, 32.51], [-7.09, 1.09, 32.52], [-4.51, 4.75, 32.52], [-1.79, 0.88, 32.47], [-9.79, 4.72, 32.53], [-2.47, 1.9, 30.85], [-10.35, 3.8, 30.96], [-7.7, 1.92, 30.92], [-5.09, 3.77, 30.95], [-1.87, 3.88, 30.92], [-9.7, 1.94, 30.92], [-6.99, 3.66, 30.85], [-4.56, 1.93, 30.95], [-7.68, 4.65, 29.22], [-5.15, 0.96, 29.43], [-2.53, 4.73, 29.37], [-10.32, 0.93, 29.39], [-7.03, 0.99, 29.43], [-4.45, 4.78, 29.44], [-1.78, 0.83, 29.24], [-9.73, 4.75, 29.46]], "largest_force_eV_per_A": 0.056}, "run_times": ["structure search with the learned potential PET-MAD and D3 (208 atoms): 482 s on 16 vCPUs (AMD EPYC).", "r²SCAN+rVV10 potentials and edges of a bulk crystal in our DFT code, 2 runs (4 to 8 atoms): 4 s each on 16 vCPUs (AMD EPYC).", "HSE06 band edges of a bulk crystal in our DFT code, 2 runs (4 to 8 atoms): 8 to 13 s each on 16 vCPUs (AMD EPYC, Intel Xeon).", "r²SCAN+rVV10 relaxation of a slab in our DFT code, 3 runs (96 to 208 atoms): 75 to 263 s each on 16 vCPUs (AMD EPYC, Intel Xeon).", "r²SCAN+rVV10 single point of a slab in our DFT code, 3 runs (96 to 208 atoms): 22 to 129 s each on 16 vCPUs (AMD EPYC, Intel Xeon)."]}